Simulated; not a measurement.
{"formula": "MgIn5Te8", "space_group": "C2", "property": "orbital make-up of the electronic states", "method": {"name": "r²SCAN+rVV10, with Löwdin's projections of the states", "program": "our DFT code", "known_error": "In our tests on 61 crystals, our DFT code and VASP agreed within 0.05 eV on a centre and 1 point on a share nine times in ten, but another choice of orbitals often changes a share by 10 to 60% of itself, and typically moves a centre by 0.1 eV, or by 0.3 for an early metal's d and 0.7 for a metal's p."}, "notes": ["Our DFT code projects the states on free atoms' orbitals, made orthogonal by Löwdin's method, and our own script averages over energy, so counts and shares are approximate.", "A shell's centre is the mean energy of the middle 80% of its filled states, over all its element's atoms, and its marks are the means around their 10% and 90% points. Its count includes its share of the bonds, so a formally empty shell has one too.", "Energies are from the Fermi level, and states are counted down to −17 eV. A shell may have gaps between its marks, so its centre is a mean and needn't be a level. Weight in a distant band can pull a mark far out, and the centre too.", "Densities of states are of both spins, and are converged to about 5%, except beside narrow peaks and in dips. Those at the Fermi level are averaged over about 0.1 eV, so beside a steep edge they take in its tail.", "The rest of the states lies in shells that aren't named, such as most elements' outer s, or in no orbital, as between the atoms. Most metals' empty p shells aren't projected on, so their neighbours' counts and shares take in part of that weight.", "These states are calculated without spin–orbit coupling, which would split In 5p and Te 5p."], "structure": {"cell": {"a": 9.012, "b": 12.508, "c": 8.942, "beta": 90.02}, "sites": [["Mg", "2a", 0, 0, 0], ["In", "2a", 0, 0.502, 0], ["In", "2b", 0, 0.0014, 0.5], ["In", "2b", 0, 0.503, 0.5], ["In", "4c", 0.2522, 0.2518, 0.2469], ["Te", "4c", 0.0176, 0.1367, 0.7502], ["Te", "4c", 0.0279, 0.6457, 0.2421], ["Te", "4c", 0.2501, 0.867, 0.0231], ["Te", "4c", 0.2417, 0.8607, 0.4763]], "relaxed_in": "r²SCAN+rVV10", "starting_structure": "a guess, made by putting other elements into another crystal's structure, and relaxing or resizing it with learned potentials"}, "values": {"filled_shells": {"In 5s": {"electrons_per_atom": 1.2, "centre_eV": -7.09, "lower_mark_eV": -12.0, "upper_mark_eV": -3.5}, "In 5p": {"electrons_per_atom": 1.7, "centre_eV": null, "lower_mark_eV": null, "upper_mark_eV": -2.8}, "Te 5s": {"electrons_per_atom": 1.7, "centre_eV": -12.34, "lower_mark_eV": -13.0, "upper_mark_eV": -8.8}, "Te 5p": {"electrons_per_atom": 4.4, "centre_eV": -3.76, "lower_mark_eV": -6.3, "upper_mark_eV": -2.3}}, "states_at_the_fermi_level_per_eV_per_atom": 0.28, "mean_states_per_eV_per_atom_in_ranges_from_the_fermi_level": {"−1.5 to 0 eV": 0.048, "−0.3 to 0 eV": 0.18, "0 to 0.3 eV": 0.46, "0 to 1.5 eV": 0.52}, "shares_at_the_fermi_level_percent": {"Te 5p": 45, "In 5s": 36, "In 5p": 9, "Te 5s": 5, "the rest": 5}, "states_at_the_fermi_level_per_eV_per_atom_of_its_element": {"In 5s": 0.29, "In 5p": 0.072, "Te 5s": 0.025, "Te 5p": 0.22}}, "ground_state": {"method": "r²SCAN+rVV10", "program": "our DFT code", "energy_above_hull_meV_per_atom": 49, "magnetic_order": "none"}, "notes_on_the_results": {"notes": ["Part of In 5p lies far down, among the s bands, which pull its lower mark down to −12.4 eV, and can pull its centre too, which comes out at −5.73 eV, so neither is given as a value.", "Within 1.5 eV of the Fermi level the density of states, per eV and atom and averaged over about 0.1 eV, is highest (0.82) at +0.60 eV. It stays above half of that from +0.12 to +0.97 eV. Unaveraged, it is under 0.002, as in a gap or a very light band, from about −1.83 to −0.73 eV.", "The remaining notes are on the crystal's structure and ground state.", "The ground state's Fermi level lies about 0.8 eV above a gap of about 1.0 eV, with 1 electron between them for every 14 atoms."]}, "run_times": {"this_property": ["Our DFT code, r²SCAN+rVV10 single point with density of states (14 atoms, 100 k-points, 648-point k-mesh for the density of states): 3.1 min on 16 vCPUs (AMD EPYC)."]}}